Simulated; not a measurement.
{"formula": "Y11Pt4Al9", "space_group": "Cmmm", "property": "orbital make-up of the electronic states", "method": {"name": "r²SCAN, with Löwdin's projections of the states", "program": "our DFT code", "known_error": "In our tests on 61 crystals, our DFT code and VASP agreed within 0.05 eV on a centre and 1 point on a share nine times in ten, but another choice of orbitals often changes a share by 10 to 60% of itself, and typically moves a centre by 0.1 eV, or by 0.3 for an early metal's d and 0.7 for a metal's p."}, "notes": ["Our DFT code projects the states on free atoms' orbitals, made orthogonal by Löwdin's method, and our own script averages over energy, so counts and shares are approximate.", "A shell's centre is the mean energy of the middle 80% of its filled states, over all its element's atoms, and its marks are the means around their 10% and 90% points. Its count includes its share of the bonds, so a formally empty shell has one too.", "Energies are from the Fermi level, and states are counted down to −12 eV, or −17 for Y 4d and Al 3p. A shell may have gaps between its marks, so its centre is a mean and needn't be a level. Weight in a distant band can pull a mark far out, and the centre too.", "Densities of states are of both spins, and are converged to about 5%, except beside narrow peaks and in dips. Those at the Fermi level are averaged over about 0.1 eV, so beside a steep edge they take in its tail.", "The rest of the states lies in shells that aren't named, such as most elements' outer s, or in no orbital, as between the atoms. Most metals' empty p shells aren't projected on, so their neighbours' counts and shares take in part of that weight.", "The d shell of Y is wide enough to take in part of the neighbours' states, so its weight in the filled states and at the Fermi level can be too high.", "These states are calculated without spin–orbit coupling, which would split Pt 5d."], "structure": {"cell": {"a": 14.114, "b": 21.225, "c": 3.629}, "sites": [["Y", "2a", 0, 0, 0], ["Y", "4g", 0.3069, 0, 0], ["Y", "4i", 0, 0.1643, 0], ["Y", "4i", 0, 0.3728, 0], ["Y", "8p", 0.2371, 0.1732, 0], ["Pt", "8q", 0.157, 0.3971, 0.5], ["Al", "2c", 0.5, 0, 0.5], ["Al", "8q", 0.1006, 0.2676, 0.5], ["Al", "8q", 0.1474, 0.0689, 0.5]], "relaxed_in": "r²SCAN", "starting_structure": "a guess, made by putting other elements into a known structure and scaling its cell"}, "values": {"filled_shells": {"Y 4d": {"electrons_per_atom": 2.1, "centre_eV": -2.33, "lower_mark_eV": -5.2, "upper_mark_eV": -0.4}, "Pt 5d": {"electrons_per_atom": 8.9, "centre_eV": -3.83, "lower_mark_eV": -4.7, "upper_mark_eV": -2.6}, "Al 3p": {"electrons_per_atom": 2.3, "centre_eV": -2.19, "lower_mark_eV": -5.1, "upper_mark_eV": -0.6}}, "states_at_the_fermi_level_per_eV_per_atom": 0.44, "mean_states_per_eV_per_atom_in_ranges_from_the_fermi_level": {"−1.5 to 0 eV": 0.58, "−0.3 to 0 eV": 0.48, "0 to 0.3 eV": 0.49, "0 to 1.5 eV": 0.56}, "shares_at_the_fermi_level_percent": {"Y 4d": 59, "Al 3p": 25, "Pt 5d": 5, "the rest": 12}, "states_at_the_fermi_level_per_eV_per_atom_of_its_element": {"Y 4d": 0.56, "Pt 5d": 0.12, "Al 3p": 0.28}}, "ground_state": {"method": "r²SCAN", "program": "our DFT code", "energy_above_hull_meV_per_atom": 37, "magnetic_order": "none"}, "notes_on_the_results": {"notes": ["Within 1.5 eV of the Fermi level the density of states, per eV and atom and averaged over about 0.1 eV, is highest (0.73) at −0.90 eV. Within 1.5 eV of the Fermi level it is lowest (0.42) at +0.05 eV."]}, "run_times": {"this_property": ["Our DFT code, r²SCAN single point with density of states (24 atoms, 90 k-points, 648-point k-mesh for the density of states): 93 s on 16 vCPUs (Intel Xeon)."]}}